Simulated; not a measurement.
{"material": "amorphous Ge₃₉Si₈Te₃₁.₃Se₂₁.₇", "family": "chalcogenide glasses", "design": {"Ge": 39, "As": 0, "Sb": 0, "Si": 8, "Ga": 0, "chalcogens": {"Te": 59, "Se": 41}}, "nominal_atomic_percent": {"Ge": 39, "Si": 8, "Te": 31.27, "Se": 21.73}, "method": "One small cell of this glass, which a learned potential quenched from the melt. r²SCAN-D3 in the DFT code relaxed the atoms without spin, in a cell whose volume the potential had set, and HSE06 was run on the result. A gap lies between a cell's highest filled and lowest empty levels at Γ. The gap without tail states leaves about four orbitals per hundred atoms out of each band. The formation energy is from the elements' crystals, with no correction. The quench is many orders of magnitude faster than any real melt's, and the glass has no hydrogen or pores, so a deposited film may be denser or lighter. This composition may crystallise or unmix when it is really melted. In tests r²SCAN-D3 lowered the potential's resting cells by 20 to 75 meV/atom, so the potential's structures are approximate.", "check_against_measurements": "None of these values has been checked against measurements.", "atoms_in_the_cell": {"Ge": 31, "Se": 18, "Si": 6, "Te": 25}, "shows_crystalline_order": false, "formation_energy_ev_per_atom": -0.058, "r2scan_gap_ev": 0.792, "r2scan_gap_without_tail_states_ev": 1.309, "hse06_gap_ev": 1.122, "hse06_gap_without_tail_states_ev": 1.656, "relaxation": {"converged": true, "steps": 20, "energy_change_ev": -2.424, "largest_force_left_ev_per_angstrom": 0.04}, "structure_from_the_learned_potential": {"cubic_cell_side_angstrom": 13.478, "positions_angstrom": {"Ge": [[6.199, 12.476, 4.697], [10.564, 5.162, 1.293], [8.643, 7.668, 5.479], [7.699, 12.674, 11.1], [12.373, 5.857, 13.137], [12.295, 3.885, 9.693], [2.697, 11.255, 11.984], [8.928, 7.9, 12.702], [1.739, 6.23, 6.192], [2.688, 8.727, 3.554], [2.982, 11.9, 1.081], [1.943, 9.616, 6.962], [12.4, 7.447, 11.145], [9.802, 4.824, 9.943], [4.622, 2.046, 2.976], [7.041, 2.057, 2.069], [0.195, 1.715, 1.976], [12.262, 8.549, 2.602], [6.123, 5.239, 8.847], [2.101, 8.564, 9.403], [2.203, 12.524, 4.677], [0.962, 4.342, 2.399], [8.407, 5.709, 0.267], [4.869, 8.741, 0.77], [1.764, 2.644, 5.423], [7.94, 1.387, 7.418], [3.416, 4.253, 2.868], [10.329, 11.762, 1.982], [10.942, 0.603, 9.414], [10.752, 1.288, 13.005], [5.417, 4.939, 11.328]], "Se": [[4.522, 0.94, 5.098], [10.652, 8.529, 6.613], [10.401, 0.621, 6.855], [8.549, 1.338, 9.862], [0.707, 8.36, 5.222], [3.349, 3.275, 10.993], [1.321, 11.087, 2.641], [11.754, 11.146, 4.138], [4.529, 4.995, 0.789], [3.733, 6.932, 11.081], [8.315, 9.853, 4.284], [6.505, 7.807, 2.382], [1.797, 13.368, 11.173], [4.302, 4.388, 7.439], [6.276, 7.635, 8.443], [0.325, 0.857, 4.335], [8.759, 13.247, 13.311], [4.465, 0.793, 8.68]], "Si": [[3.784, 0.94, 10.858], [9.576, 11.97, 7.215], [3.33, 2.785, 8.71], [6.51, 5.639, 1.733], [10.119, 10.423, 5.511], [5.295, 8.411, 10.346]], "Te": [[0.9, 11.967, 6.979], [10.652, 2.647, 1.985], [0.955, 2.272, 8.031], [8.365, 3.805, 11.994], [9.844, 7.556, 10.227], [10.434, 11.394, 9.511], [10.851, 9.426, 0.342], [13.403, 4.641, 4.827], [3.932, 6.246, 4.505], [0.473, 9.758, 11.156], [8.299, 0.413, 3.757], [5.341, 11.196, 1.87], [13.18, 3.556, 12.212], [7.199, 4.209, 3.696], [4.136, 9.935, 5.535], [6.777, 9.39, 12.199], [0.029, 6.23, 9.107], [0.798, 6.796, 1.223], [2.873, 1.108, 1.131], [5.567, 0.346, 12.477], [12.5, 12.949, 0.663], [7.058, 12.122, 7.422], [8.414, 4.492, 7.697], [4.155, 10.58, 9.648], [10.594, 6.592, 3.522]]}}, "structure_relaxed_by_dft": {"cubic_cell_side_angstrom": 13.478, "positions_angstrom": {"Ge": [[6.75, 12.119, 4.862], [10.382, 5.475, 1.234], [8.56, 7.808, 4.996], [8.015, 12.688, 11.309], [12.214, 5.654, 13.019], [11.925, 3.649, 9.546], [2.44, 11.154, 12.006], [8.527, 7.992, 12.74], [1.455, 6.413, 6.016], [3.079, 8.445, 3.429], [3.396, 12.135, 0.862], [1.796, 9.439, 6.746], [12.114, 7.244, 11.083], [9.641, 4.881, 10.034], [4.833, 1.883, 2.879], [7.664, 2.34, 2.195], [0.459, 1.73, 2.077], [12.093, 9.047, 2.176], [5.913, 5.14, 8.985], [1.74, 8.15, 9.687], [2.789, 12.02, 4.606], [0.947, 4.244, 2.446], [8.147, 5.781, 0.313], [4.66, 8.885, 1.159], [1.733, 2.63, 5.314], [8.204, 1.136, 7.629], [3.428, 4.057, 3.134], [10.009, 12.284, 1.97], [11.376, 0.55, 9.521], [10.567, 1.703, 13.131], [5.167, 4.724, 11.445]], "Se": [[4.151, 0.525, 4.851], [10.53, 8.428, 6.475], [10.738, 0.625, 7.03], [8.953, 1.247, 10.091], [0.833, 8.38, 4.56], [3.153, 3.104, 10.862], [1.772, 11.365, 2.525], [11.969, 10.962, 3.932], [4.427, 5.127, 1.088], [3.52, 6.9, 11.247], [8.476, 10.224, 4.129], [6.407, 7.919, 2.618], [1.84, 13.321, 11.026], [4.196, 4.4, 7.418], [6.135, 7.544, 8.569], [0.277, 0.913, 4.275], [8.605, 0.007, 0.217], [4.657, 0.837, 8.578]], "Si": [[3.893, 0.821, 10.755], [10.081, 11.878, 7.28], [3.311, 2.692, 8.569], [6.426, 5.718, 2.023], [10.376, 10.435, 5.426], [5.034, 8.361, 10.38]], "Te": [[1.156, 12.018, 6.601], [10.559, 3.012, 2.103], [0.969, 2.212, 7.877], [8.047, 3.93, 11.977], [9.579, 7.63, 10.311], [11.219, 11.25, 9.395], [10.133, 9.783, 0.271], [13.312, 4.592, 4.803], [3.869, 6.165, 4.737], [0.235, 9.212, 11.733], [8.627, 0.569, 4.057], [5.616, 11.324, 1.952], [12.938, 3.383, 12.006], [7.263, 4.406, 3.994], [4.227, 9.903, 5.448], [6.481, 9.498, 12.127], [13.075, 6.086, 8.979], [0.863, 6.348, 0.893], [2.939, 1.343, 0.979], [5.732, 0.448, 12.345], [12.478, 13.454, 0.732], [7.556, 11.843, 7.631], [8.196, 4.509, 7.856], [3.772, 10.444, 9.682], [10.753, 6.972, 3.374]]}}, "run_times": ["a learned potential's quench at 0.5 K/ps in LAMMPS, 4 melts to a run, 4 runs (400 atoms): 5,101 to 6,685 s each on 4 vCPUs (AMD EPYC, Intel Xeon).", "a learned potential's quench of 6 small cells in LAMMPS (79 atoms): 260 s on 4 vCPUs (AMD EPYC).", "r²SCAN-D3 relaxation, 6 runs (79 to 82 atoms): 79 to 416 s each on 16 vCPUs (AMD EPYC, Intel Xeon).", "r²SCAN-D3 single point, 6 runs (79 to 82 atoms): 10 to 34 s each on 16 vCPUs (AMD EPYC, Intel Xeon).", "HSE06 single point, 6 runs (79 to 82 atoms): 26 to 39 s each on 16 vCPUs (AMD EPYC)."]}